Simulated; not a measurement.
{"material": "amorphous Ge₃₈S₅₃.₃Te₈.₇", "family": "chalcogenide glasses", "design": {"Ge": 38, "As": 0, "Sb": 0, "Si": 0, "Ga": 0, "chalcogens": {"S": 86, "Te": 14}}, "nominal_atomic_percent": {"Ge": 38, "S": 53.32, "Te": 8.68}, "method": "One small cell of this glass, which a learned potential quenched from the melt. r²SCAN-D3 in the DFT code relaxed the atoms without spin, in a cell whose volume the potential had set, and HSE06 was run on the result. A gap lies between a cell's highest filled and lowest empty levels at Γ. The gap without tail states leaves about four orbitals per hundred atoms out of each band. The formation energy is from the elements' crystals, with no correction. The quench is many orders of magnitude faster than any real melt's, and the glass has no hydrogen or pores, so a deposited film may be denser or lighter. This composition may crystallise or unmix when it is really melted. In tests r²SCAN-D3 lowered the potential's resting cells by 20 to 75 meV/atom, so the potential's structures are approximate.", "check_against_measurements": "None of these values has been checked against measurements.", "atoms_in_the_cell": {"Ge": 30, "S": 42, "Te": 7}, "shows_crystalline_order": false, "formation_energy_ev_per_atom": -0.219, "r2scan_gap_ev": 1.161, "r2scan_gap_without_tail_states_ev": 1.86, "hse06_gap_ev": 1.597, "hse06_gap_without_tail_states_ev": 2.374, "relaxation": {"converged": true, "steps": 11, "energy_change_ev": -1.607, "largest_force_left_ev_per_angstrom": 0.047}, "structure_from_the_learned_potential": {"cubic_cell_side_angstrom": 13.027, "positions_angstrom": {"Ge": [[11.046, 9.368, 9.631], [9.089, 1.723, 6.033], [11.547, 0.716, 3.689], [1.537, 7.635, 3.941], [8.493, 11.903, 4.095], [3.268, 10.508, 5.037], [6.792, 2.379, 11.259], [11.974, 3.253, 1.145], [5.735, 10.248, 2.817], [0.537, 7.388, 11.143], [7.273, 5.723, 9.831], [12.236, 9.963, 12.909], [0.267, 6.573, 2.047], [6.765, 4.488, 6.002], [0.693, 7.904, 6.321], [1.377, 5.811, 12.932], [9.598, 12.657, 12.862], [11.753, 11.082, 6.538], [1.535, 0.59, 5.838], [4.018, 6.704, 10.846], [0.96, 4.731, 8.875], [3.96, 2.533, 7.25], [4.902, 7.448, 5.13], [12.914, 0.452, 12.435], [10.335, 6.985, 6.442], [9.138, 4.262, 12.031], [1.571, 4.383, 5.301], [9.18, 4.616, 3.876], [1.772, 1.461, 9.49], [9.34, 11.116, 7.261]], "S": [[4.092, 9.013, 6.466], [0.479, 1.532, 7.636], [10.439, 10.336, 11.604], [11.349, 4.424, 12.358], [0.793, 2.143, 0.579], [1.346, 12.785, 10.88], [11.618, 7.246, 9.991], [7.82, 10.542, 5.714], [4.877, 11.78, 4.184], [3.858, 1.03, 8.871], [2.243, 9.651, 3.242], [7.726, 11.04, 2.188], [12.612, 10.58, 8.693], [8.271, 6.287, 11.92], [12.403, 4.616, 2.877], [9.001, 4.036, 6.392], [10.966, 0.897, 11.455], [9.06, 9.346, 8.641], [8.583, 3.454, 9.983], [11.684, 8.888, 5.657], [1.032, 9.505, 11.712], [10.477, 1.808, 2.012], [1.999, 11.544, 6.555], [11.255, 1.787, 5.585], [9.505, 6.869, 4.314], [6.114, 8.115, 3.387], [5.171, 4.822, 10.538], [7.911, 2.905, 0.231], [3.451, 1.635, 5.284], [6.142, 2.811, 7.321], [10.69, 11.669, 3.713], [0.734, 0.49, 3.726], [2.915, 4.542, 7.361], [7.767, 0.984, 4.384], [12.798, 11.85, 0.972], [12.77, 5.81, 6.151], [6.761, 4.48, 3.817], [1.827, 3.401, 10.572], [2.127, 6.914, 9.508], [3.277, 6.141, 4.188], [6.112, 6.469, 6.767], [3.44, 6.852, 13.003]], "Te": [[7.199, 12.593, 11.251], [5.517, 8.641, 9.971], [11.312, 8.179, 1.53], [4.364, 10.265, 0.498], [5.086, 12.928, 0.053], [6.647, 8.918, 12.448], [8.844, 0.416, 8.284]]}}, "structure_relaxed_by_dft": {"cubic_cell_side_angstrom": 13.027, "positions_angstrom": {"Ge": [[11.018, 9.476, 9.74], [9.055, 1.739, 6.016], [11.552, 0.791, 3.717], [1.405, 7.668, 4.053], [8.54, 11.914, 4.094], [3.228, 10.498, 4.928], [6.592, 2.557, 11.781], [12.01, 3.282, 1.175], [5.729, 10.287, 2.768], [0.486, 7.327, 11.264], [7.142, 5.592, 9.638], [12.319, 9.869, 0.031], [0.299, 6.641, 2.018], [6.683, 4.551, 5.871], [0.675, 7.9, 6.487], [1.301, 5.612, 12.951], [9.848, 12.428, 12.877], [11.894, 11.152, 6.626], [1.588, 0.577, 5.873], [3.973, 6.556, 10.977], [0.921, 4.734, 8.821], [3.964, 2.574, 7.268], [4.86, 7.41, 5.04], [12.965, 0.416, 12.374], [10.369, 7.005, 6.193], [9.024, 4.458, 12.168], [1.602, 4.405, 5.234], [9.017, 4.596, 3.732], [1.829, 1.433, 9.522], [9.474, 11.115, 7.227]], "S": [[4.064, 8.998, 6.355], [0.503, 1.469, 7.648], [10.397, 10.146, 11.851], [11.243, 4.448, 12.415], [0.786, 2.127, 0.543], [1.591, 12.815, 10.991], [11.664, 7.322, 9.933], [7.967, 10.478, 5.66], [4.815, 11.808, 4.09], [3.942, 1.113, 8.923], [2.242, 9.625, 3.158], [7.71, 11.136, 2.179], [12.511, 10.764, 8.832], [8.495, 6.52, 11.472], [12.412, 4.68, 2.87], [8.9, 4.059, 6.256], [11.028, 0.733, 11.375], [9.022, 9.475, 8.737], [8.307, 3.388, 10.297], [11.723, 8.944, 5.638], [1.017, 9.455, 11.731], [10.566, 1.746, 1.945], [2.1, 11.532, 6.536], [11.223, 1.987, 5.531], [9.4, 6.847, 4.16], [6.107, 8.144, 3.334], [5.135, 4.703, 10.592], [7.774, 3.436, 0.604], [3.494, 1.631, 5.318], [6.123, 2.95, 7.304], [10.739, 11.743, 3.716], [0.763, 0.706, 3.77], [2.898, 4.544, 7.356], [7.873, 1.031, 4.238], [12.904, 11.848, 0.928], [12.854, 5.713, 6.019], [6.514, 4.468, 3.743], [1.582, 3.334, 10.559], [2.124, 6.814, 9.636], [3.213, 6.12, 4.111], [6.135, 6.549, 6.675], [3.337, 6.764, 0.047]], "Te": [[7.602, 12.563, 11.236], [5.554, 8.477, 10.173], [11.275, 8.254, 1.741], [4.56, 10.129, 0.41], [5.217, 12.692, 12.558], [6.753, 8.361, 12.629], [8.547, 0.419, 8.159]]}}, "run_times": ["a learned potential's quench at 0.5 K/ps in LAMMPS, 4 melts to a run, 4 runs (399 to 401 atoms): 5,329 to 8,900 s each on 4 vCPUs (AMD EPYC, Intel Xeon).", "a learned potential's quench of 6 small cells in LAMMPS (79 atoms): 324 s on 4 vCPUs (AMD EPYC).", "r²SCAN-D3 relaxation, 6 runs (79 to 82 atoms): 96 to 265 s each on 16 vCPUs (AMD EPYC, Intel Xeon).", "r²SCAN-D3 single point, 6 runs (79 to 82 atoms): 7 to 12 s each on 16 vCPUs (AMD EPYC).", "HSE06 single point, 6 runs (79 to 82 atoms): 16 to 31 s each on 16 vCPUs (AMD EPYC)."]}